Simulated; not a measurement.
{"reaction": "Ru(dmbd)(CO)2 + CH3CH2I → Ru(C2H5)(dmbd)I(CO)2", "what": "Oxidative addition in the gas: the metal inserts into the C–I bond of CH3CH2I.", "abbreviations": {"dmbd": "2,3-dimethylbutadiene, C6H10"}, "about": "One reaction of two uncharged molecules in the gas. The first is a precursor for atomic layer or chemical vapour deposition, a fragment of one or the product of its earlier exchanges, and the other a co-reactant, etchant, by-product or radical that it may meet. Such reactions run where doses overlap, and are only analogues of those on a surface. The reaction was listed by rule, so the same pair may react faster in another way, and its molecules may never have been made. Each is taken as a monomer, though some, such as BH3 and many of Al's, dimerise. Formulas show which atoms are joined, and no multiple bonds.", "method": {"program": "PySCF 2.15.1, in Gaussian basis sets with density fitting. Elements beyond Kr have scalar-relativistic core potentials, and lighter ones no relativity.", "search": "The learned potential OrbMol-v2 searched each molecule's shapes, conformers and spins. It sought the path from random guesses with the bonds half made, and by drawing the free molecules together, and followed each saddle down on both sides. Isomers of one complex are taken to interconvert freely.", "structures": "The lowest few forms of each molecule and the lowest path's saddles were relaxed in ωB97X-D3(BJ), in def2-TZVP with def2-SVP on C and H. So were that path's intermediates, and the reactants' complex and the deepest one where the potential binds them by over 34 kJ/mol, in one whole spin. That functional also gave the harmonic vibrations (by finite differences), the dipoles, the Mayer bond orders and the Hirshfeld charges, whose free atoms are spherical, spin-restricted Hartree–Fock ones.", "energies": "Single points on those structures in def2-TZVPD, with no counterpoise correction. ωB97M-V is the main method, and each molecule has the spin that is lowest in it. Open shells are unrestricted, and so is a singlet saddle, pair's complex or molecule with a partly filled d shell, where ωB97X-D3(BJ) finds that lower. Those states were tested for stability only in that functional, from which the others start. The d⁰ molecules of Cr, Ru and Os were tested too, unless a doubt says otherwise, but are taken as open shells only where all four functionals prefer that by 8 kJ/mol or more, since exact exchange favours it. Other singlet molecules are restricted and untested. r²SCAN has no exact exchange, and usually puts barriers too low. Spin–orbit coupling is left out, but for the levels of free O, OH and halogen atoms, which are from separate first-order PBE0 runs in our DFT code.", "thermal_terms": "Ideal gases at 1 bar, of rigid rotors with unscaled harmonic vibrations, each in one conformer. The entropy of modes under about 100 cm⁻¹ is damped by Grimme's formula. All the methods share these terms.", "rates": "Transition-state theory from the free reactants over each saddle, with Eckart's tunnelling. That is in series with their meeting, as hard spheres 5 Å across, and with the products' parting, by detailed balance with such a meeting (or for a single product, with its falling apart at kT/h). They're forward rates, in the limit of high pressure, with any complex in a steady state. An error of 10 kJ/mol changes one eightfold at 300 °C. The shared entropies' error can be tenfold too, and isn't in the spread."}, "known_errors": ["Against measurements on small molecules, ωB97M-V missed three of our five marks. Its reaction enthalpies are off by 7 kJ/mol on average (8%) in 27 cases with no transition metal, which passed, and by 20 (24%) in 14 with one, which missed. Its 16 rates of abstraction are off threefold on average, which passed. Its 12 other rates are off twentyfold, and their changes between like cases by 106%, which missed. The worst are its only two of transition metals: Ti(NMe2)4 with NH3 is ten million times too slow, for no known reason, and Fe(CO)4 with H2, which changes spin, 20,000 times too fast. Its 20 activation energies are off by 7 kJ/mol (42%), which missed. In that order CCSD(T), which lacks that Ti case, is off by 6%, 16%, elevenfold, eightfold and 21%. Four more cases have no calculated rate. Nearly all the rates are of silanes and germanes, and none is of Mo, W, Ru, Rh or Ir, nor of an exchange between centres, a silylation, an addition to an oxo or a transfer of O.", "In 47 random cases with a rate, most of them small, a separate search from other random starts gave one over ten times higher in 1 (2%), by 300,000 times, and over ten times lower in 2.", "DFT refines only the potential's lowest saddle for a stage, unless that fails. "], "molecules": {"Ru(dmbd)(CO)2": {"spin": "singlet", "charges_e": ["Ru +0.30"], "dipole_D": 3.22, "symmetry_number": 1}, "CH3CH2I": {"spin": "singlet", "reacting_bonds": ["C–I 2.13 Å, order 1.03"], "charges_e": ["C -0.08"], "dipole_D": 1.91, "symmetry_number": 1}, "Ru(C2H5)(dmbd)I(CO)2": {"search": "This form is from a further search, which made its ligands change places. It's 2 kJ/mol under the first search's in ωB97M-V, from which the path was sought.", "spin": "singlet", "reacting_bonds": ["Ru–C 2.13 Å, order 0.93", "Ru–I 2.73 Å, order 0.77"], "charges_e": ["Ru +0.31"], "dipole_D": 6.38, "symmetry_number": 1}}, "the_parted_bond_in_the_product": "C–I 3.35 Å, order 0.00", "reaction_enthalpy_at_298_K_kJ_mol": {"ωB97M-V": -100.4, "PW6B95-D3(BJ)": -92.5, "PBE0-D3(BJ)": -87.9, "r²SCAN-D4": -92.4, "range": "12.5 kJ/mol, 13% of their mean size", "signs": "agree"}, "of_which_zero_point_kJ_mol": 5.7, "reaction_entropy_at_298_K_J_mol_K": -193.0, "ωB97M-V_reaction_free_energy_at_1_bar_kJ_mol": {"100 °C": -28.2, "200 °C": -8.9, "300 °C": 10.1, "400 °C": 28.9}, "paths": [{"whole_spin": "singlet", "tries": 176, "path": "The lowest found. A lower one may exist.", "stages": [{"saddle_between": "the reactants' complex and the product, by descents on the potential, whose saddle is like this one", "imaginary_mode_cm-1": "461i", "enthalpy_over_the_free_reactants_at_298_K_kJ_mol": {"ωB97M-V": 54.1, "PW6B95-D3(BJ)": 43.3, "PBE0-D3(BJ)": 46.2, "r²SCAN-D4": 39.5, "range": "14.6 kJ/mol, 32% of their mean size", "signs": "agree"}, "of_which_zero_point_kJ_mol": 2.3, "entropy_at_298_K_J_mol_K": -198.7, "parting": ["C–I 2.53 Å, order 0.59"], "forming": ["Ru–C 2.69 Å, order 0.30", "Ru–I 2.76 Å, order 0.58"], "charge_on_the_first_reactants_atoms_e": 0.0, "structure_Å": "Ru 0.00 0.00 0.00; C 0.15 -0.94 -1.97; H -0.05 -2.01 -2.08; H 1.09 -0.61 -2.42; C -0.99 -0.08 -1.99; C -2.35 -0.64 -2.32; H -2.44 -1.67 -1.95; H -3.18 -0.04 -1.91; H -2.47 -0.67 -3.41; C -0.78 1.28 -1.60; C 0.59 1.59 -1.25; H 0.76 2.58 -0.81; H 1.40 1.29 -1.93; C -1.87 2.31 -1.51; H -2.84 1.89 -1.19; H -2.04 2.78 -2.50; H -1.59 3.11 -0.81; C 1.75 -0.62 0.44; O 2.82 -0.96 0.62; C -0.10 1.15 1.50; O -0.10 1.89 2.38; C -2.91 -0.27 2.35; H -2.14 0.20 2.97; H -3.15 -1.25 2.78; H -3.81 0.37 2.40; C -2.51 -0.37 0.90; H -2.41 0.61 0.43; H -3.14 -1.02 0.29; I -0.96 -2.37 1.05"}], "lowest_complexes_found": [{"what": "the reactants' complex", "enthalpy_over_the_free_reactants_at_298_K_kJ_mol": {"ωB97M-V": -89.5, "PW6B95-D3(BJ)": -86.1, "PBE0-D3(BJ)": -91.1, "r²SCAN-D4": -84.8, "range": "6.3 kJ/mol, 7% of their mean size", "signs": "agree"}, "entropy_at_298_K_J_mol_K": -186.5, "parting": ["C–I 2.13 Å, order 1.00"], "forming": ["Ru–C 3.81 Å, order 0.00", "Ru–I 2.68 Å, order 0.56"], "charge_on_the_first_reactants_atoms_e": -0.2}]}], "rates": {"°C": [100, 200, 300, 400], "log10_rate_constant_cm3_per_molecule_and_s": {"ωB97M-V": [-24.3, -22.6, -21.4, -20.6], "PW6B95-D3(BJ)": [-22.8, -21.4, -20.4, -19.7], "PBE0-D3(BJ)": [-23.2, -21.7, -20.7, -20.0], "r²SCAN-D4": [-22.3, -21.0, -20.1, -19.4], "range": [2.0, 1.6, 1.3, 1.2]}, "ωB97M-V_log10_chance_per_collision": [-14.7, -13.0, -11.9, -11.1], "ωB97M-V_limited_at_300_°C_by": "a saddle", "ωB97M-V_tunnelling_factor_at_the_highest_saddle": [1.1, 1.1, 1.1, 1.0]}, "doubts": ["A single product has to lose its energy in collisions, so at a reactor's low pressure the rate can be far lower, or the product may fall apart in another way.", "Only side-on paths were sought, and none by attack on the carbon's back or by radicals."], "run_times": ["search over shapes, conformers and spins, with the learned potential OrbMol-v2, 2 runs (8 to 21 atoms): 19 to 119 s each on 4 vCPUs (AMD EPYC).", "ωB97X-D3(BJ) relaxations and vibrations, and single points in four functionals, in PySCF (21 atoms): 2,797 s on 8 vCPUs (AMD EPYC).", "ωB97X-D3(BJ) relaxations and vibrations, and single points in four functionals, in PySCF (8 atoms): 100 s on 4 vCPUs (AMD EPYC).", "search over shapes, conformers and spins, with the learned potential OrbMol-v2 (29 atoms): 279 s on 16 vCPUs (AMD EPYC).", "ωB97X-D3(BJ) relaxations and vibrations, and single points in four functionals, in PySCF, 2 runs (29 atoms): 6,449 to 9,110 s each on 16 vCPUs (AMD EPYC).", "search for a reaction's path, with the learned potential OrbMol-v2, 2 runs (29 atoms): 1,486 to 2,520 s each on 16 vCPUs (AMD EPYC).", "ωB97X-D3(BJ) saddle search and vibrations, and single points in four functionals, in PySCF (29 atoms): 3,664 s on 16 vCPUs (Intel Xeon).", "ωB97X-D3(BJ) relaxation of a complex, its vibrations, and single points in four functionals, in PySCF (29 atoms): 6,354 s on 16 vCPUs (AMD EPYC).", "search for forms with the ligands in other places, with the learned potential OrbMol-v2 (29 atoms): 62 s on 4 vCPUs (Intel Xeon)."]}